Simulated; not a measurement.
{"material": "amorphous La₅₆Si₂₄Al₂₀ oxide", "family": "silicate, aluminate and oxynitride glasses", "design": {"Al": 20, "Mg": 0, "Sr": 0, "La": 56, "Y": 0, "Sc": 0, "Ta": 0, "Ti": 0, "nitrogen": 0}, "nominal_atomic_percent": {"La": 21.37, "Si": 9.16, "Al": 7.63, "O": 61.83}, "method": "One small cell of this glass, which a learned potential quenched from the melt. r²SCAN in the DFT code relaxed the atoms without spin, in a cell whose volume the potential had set, and HSE06 was run on the result. A gap lies between a cell's highest filled and lowest empty levels at Γ, so tail and defect states count. The formation energy is from the elements' crystals and O₂ and N₂ molecules, with no correction. The quench is many orders of magnitude faster than any real melt's, and the glass has no hydrogen or pores, so a deposited film may be denser or lighter. This composition may crystallise or unmix when it is really melted.", "check_against_measurements": "None of these values has been checked against measurements.", "atoms_in_the_cell": {"Al": 7, "La": 17, "O": 50, "Si": 7}, "shows_crystalline_order": false, "formation_energy_ev_per_atom": -3.411, "r2scan_gap_ev": 4.461, "hse06_gap_ev": 5.548, "relaxation": {"converged": true, "steps": 11, "energy_change_ev": -0.231, "largest_force_left_ev_per_angstrom": 0.051}, "structure_from_the_learned_potential": {"cubic_cell_side_angstrom": 10.643, "positions_angstrom": {"Al": [[2.018, 5.478, 10.225], [2.394, 6.555, 2.603], [6.829, 3.02, 8.546], [7.784, 5.399, 3.236], [5.537, 0.219, 4.754], [0.551, 1.192, 6.594], [3.811, 9.192, 6.804]], "La": [[5.437, 4.682, 0.361], [5.152, 7.163, 4.273], [4.465, 3.66, 3.592], [10.456, 4.426, 7.897], [2.873, 8.531, 0.281], [7.391, 9.462, 2.421], [7.703, 7.635, 7.309], [3.552, 2.337, 6.874], [10.243, 2.823, 3.53], [9.803, 6.924, 0.407], [0.761, 8.341, 7.697], [1.481, 1.641, 9.928], [5.166, 0.091, 9.562], [9.942, 7.306, 4.216], [8.849, 10.62, 9.121], [4.436, 5.929, 7.786], [2.367, 10.214, 3.825]], "O": [[2.916, 8.225, 2.651], [0.843, 9.959, 0.133], [1.117, 2.569, 7.563], [5.726, 3.149, 5.579], [7.369, 3.451, 10.205], [9.694, 1.225, 5.577], [3.451, 1.38, 8.849], [0.294, 0.018, 7.873], [6.348, 5.637, 6.153], [9.504, 4.841, 10.11], [5.164, 8.481, 0.306], [4.524, 1.106, 3.491], [7.842, 3.722, 7.241], [1.562, 6.378, 1.055], [9.041, 10.407, 0.99], [9.676, 2.308, 9.583], [6.369, 4.782, 2.464], [8.275, 9.87, 6.774], [4.572, 0.093, 6.226], [3.349, 9.02, 8.52], [6.896, 9.063, 9.153], [9.813, 7.013, 6.528], [3.898, 5.7, 2.704], [5.001, 7.893, 6.548], [7.221, 0.664, 4.719], [9.458, 8.206, 9.032], [5.245, 3.823, 8.482], [1.159, 6.304, 8.905], [4.526, 2.676, 1.426], [9.383, 5.72, 2.597], [7.436, 7.063, 3.862], [1.962, 3.644, 3.676], [9.253, 3.013, 1.516], [3.683, 5.969, 10.028], [9.071, 9.562, 4.281], [6.051, 0.479, 1.293], [2.376, 8.853, 5.825], [5.491, 9.332, 3.904], [6.349, 6.553, 9.289], [3.027, 4.759, 5.856], [0.539, 0.581, 2.501], [0.269, 4.395, 5.486], [6.842, 1.286, 8.607], [3.44, 0.219, 1.149], [10.555, 8.587, 2.17], [8.026, 4.226, 4.596], [1.669, 3.819, 10.127], [1.878, 1.143, 5.456], [1.542, 6.224, 4.104], [7.556, 7.659, 0.788]], "Si": [[8.571, 0.01, 5.384], [10.56, 10.087, 1.498], [6.486, 7.887, 10.227], [7.001, 4.148, 5.88], [8.974, 3.373, 10.627], [1.714, 4.756, 4.855], [4.649, 1.092, 1.804]]}}, "structure_relaxed_by_dft": {"cubic_cell_side_angstrom": 10.643, "positions_angstrom": {"Al": [[1.971, 5.451, 10.251], [2.401, 6.509, 2.604], [6.719, 3.049, 8.633], [7.849, 5.398, 3.432], [5.592, 0.175, 4.698], [0.545, 1.237, 6.597], [3.796, 9.135, 6.711]], "La": [[5.431, 4.811, 0.467], [5.264, 7.136, 4.148], [4.458, 3.647, 3.645], [10.451, 4.383, 7.989], [2.919, 8.413, 0.251], [7.609, 9.533, 2.43], [7.718, 7.662, 7.222], [3.564, 2.274, 6.891], [10.127, 3.086, 3.553], [9.836, 7.005, 0.239], [0.771, 8.409, 7.72], [1.419, 1.59, 9.936], [5.101, 0.041, 9.592], [10.1, 7.329, 4.226], [8.752, 0.056, 9.027], [4.421, 5.949, 7.772], [2.383, 10.283, 3.804]], "O": [[2.819, 8.216, 2.636], [0.872, 9.687, 0.04], [1.132, 2.584, 7.582], [5.702, 3.054, 5.646], [7.287, 3.442, 10.287], [9.674, 1.325, 5.625], [3.355, 1.272, 8.831], [0.266, 0.077, 7.895], [6.286, 5.577, 6.109], [9.399, 4.87, 10.159], [5.187, 8.408, 0.332], [4.557, 1.103, 3.483], [7.764, 3.734, 7.35], [1.516, 6.339, 1.089], [9.126, 10.498, 0.813], [9.608, 2.378, 9.52], [6.346, 4.98, 2.678], [8.199, 9.949, 6.728], [4.558, 0.029, 6.122], [3.382, 8.901, 8.436], [6.854, 9.09, 9.153], [9.817, 7.118, 6.484], [3.905, 5.653, 2.57], [4.988, 7.854, 6.407], [7.273, 0.662, 4.601], [9.379, 8.256, 8.956], [5.147, 3.852, 8.558], [1.066, 6.374, 9.021], [4.623, 2.711, 1.467], [9.504, 5.44, 2.875], [7.634, 7.101, 3.983], [1.959, 3.645, 3.725], [9.258, 2.954, 1.486], [3.632, 5.975, 10.059], [9.243, 9.661, 4.32], [6.123, 0.471, 1.301], [2.299, 8.876, 5.794], [5.611, 9.31, 3.801], [6.355, 6.556, 9.296], [3.073, 4.707, 5.897], [0.665, 0.45, 2.331], [0.309, 4.475, 5.575], [6.693, 1.314, 8.614], [3.512, 0.281, 1.094], [10.266, 8.567, 2.095], [8.018, 4.134, 4.713], [1.581, 3.814, 10.011], [1.884, 1.142, 5.486], [1.659, 6.212, 4.167], [7.595, 7.662, 0.773]], "Si": [[8.608, 0.082, 5.366], [10.582, 10.012, 1.365], [6.518, 7.894, 10.221], [6.95, 4.077, 5.959], [8.908, 3.379, 10.628], [1.752, 4.745, 4.918], [4.73, 1.107, 1.797]]}}, "run_times": ["a learned potential's quench at 7 K/ps in LAMMPS, 4 melts to a run, 4 runs (398 to 401 atoms): 2,272 to 3,198 s each on 4 vCPUs (AMD EPYC).", "a learned potential's quench of 6 small cells in LAMMPS (81 atoms): 152 s on 4 vCPUs (AMD EPYC).", "r²SCAN relaxation, 6 runs (76 to 84 atoms): 49 to 110 s each on 16 vCPUs (AMD EPYC, Intel Xeon).", "r²SCAN single point, 6 runs (76 to 84 atoms): 10 to 46 s each on 16 vCPUs (Intel Xeon).", "HSE06 single point, 6 runs (76 to 84 atoms): 23 to 57 s each on 16 vCPUs (Intel Xeon)."]}